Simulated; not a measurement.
{"series": "O replaced by 2 Cl (1/6 for each (1×1) cell), on bare (110) faces of the class: oxide", "what_changes": "the material, and with it the slab's cell and thickness", "about": "These values are gathered from the members' own records, and the series may have further members that aren't given here. A pair of members is compared in the methods that have both. The methods disagree on it if two put it in opposite orders, each by more than any stated margin, and it's otherwise too close to tell if one is within that margin. Signs are counted likewise. A percentage is null where the mean size is within the margin. Agreement between methods doesn't show that they're right.", "quantities": [{"quantity": "the mean energy of O(surface) + 2 HCl(g) → 2 Cl(surface) + H₂O(g), in eV", "methods_and_checks": ["r²SCAN+rVV10, on the lowest structures that a search on learned potentials and DFT's relaxations found. A mean or a change counts from the starting surface. RPBE, rev-vdW-DF2 and HSE06 are single points on the r²SCAN+rVV10 structures and lattice, and of those only rev-vdW-DF2 has dispersion. The cell keeps the untreated lattice, so a modified layer can be strained. Energies have no zero-point, thermal or spin–orbit terms, and none is a barrier. These values haven't been checked against measurements."], "members": [{"member": "bare rutile GeO₂(110), at 0.9 per nm²", "note": "The added atoms lie on the surface, and break none of its back bonds.", "r²SCAN+rVV10": -1.26, "RPBE": -0.45, "rev-vdW-DF2": -1.08, "HSE06": -0.93}, {"member": "bare rutile SnO₂(110), at 0.8 per nm²", "note": "The added atoms lie on the surface, and break none of its back bonds.", "r²SCAN+rVV10": -2.33, "RPBE": -1.35, "rev-vdW-DF2": -1.99, "HSE06": -2.02}, {"member": "bare rutile TiO₂(110), at 0.9 per nm²", "note": "Back bonds broken in the cell, besides those of the atoms that were exchanged: 1. Added atoms that lie beneath a neighbour: 0.", "r²SCAN+rVV10": -1.35, "RPBE": -0.58, "rev-vdW-DF2": -1.17, "HSE06": -1.04}], "agreement": {"margin": 0.03, "all methods": {"on_each_member's_sign": {"agree": 3, "disagree": 0}, "on_each_pair's_order": {"agree": 3, "disagree": 0}}, "RPBE against r²SCAN+rVV10": {"on_each_member's_sign": {"agree": 3, "disagree": 0}, "on_each_pair's_order": {"agree": 3, "disagree": 0}, "mean_difference": 0.853, "mean_absolute_difference_as_percent_of_the_mean_size": 51.8, "mean_absolute_difference_in_changes_between_members_as_percent_of_their_mean_size": 19.6}, "rev-vdW-DF2 against r²SCAN+rVV10": {"on_each_member's_sign": {"agree": 3, "disagree": 0}, "on_each_pair's_order": {"agree": 3, "disagree": 0}, "mean_difference": 0.233, "mean_absolute_difference_as_percent_of_the_mean_size": 14.2, "mean_absolute_difference_in_changes_between_members_as_percent_of_their_mean_size": 15.0}, "HSE06 against r²SCAN+rVV10": {"on_each_member's_sign": {"agree": 3, "disagree": 0}, "on_each_pair's_order": {"agree": 3, "disagree": 0}, "mean_difference": 0.317, "mean_absolute_difference_as_percent_of_the_mean_size": 19.2, "mean_absolute_difference_in_changes_between_members_as_percent_of_their_mean_size": 1.9}}}, {"quantity": "the rise of the vacuum level over the slab's inside, in eV", "methods_and_checks": [{"for": ["bare rutile GeO₂(110), at 0.9 per nm²", "bare rutile SnO₂(110), at 0.8 per nm²"], "about": "r²SCAN+rVV10, on the lowest structures that a search on learned potentials and DFT's relaxations found. A mean or a change counts from the starting surface. RPBE, rev-vdW-DF2 and HSE06 are single points on the r²SCAN+rVV10 structures and lattice, and of those only rev-vdW-DF2 has dispersion. The cell keeps the untreated lattice, so a modified layer can be strained. Energies have no zero-point, thermal or spin–orbit terms, and none is a barrier. These values haven't been checked against measurements."}, {"for": ["bare rutile TiO₂(110), at 0.9 per nm²"], "about": "r²SCAN+rVV10, on the lowest structures that a search on learned potentials and DFT's relaxations found. A mean or a change counts from the starting surface. RPBE, rev-vdW-DF2 and HSE06 are single points on the r²SCAN+rVV10 structures and lattice, and of those only rev-vdW-DF2 has dispersion. The cell keeps the untreated lattice, so a modified layer can be strained. Energies have no zero-point, thermal or spin–orbit terms, and none is a barrier. These values haven't been checked against measurements. A rebuilt layer's shift of levels depends on the structure that its search ended in, which all the methods share. In 76 such layers a second search moved it by a mean 22% (0.24 eV) in r²SCAN+rVV10, and by up to 2 eV, with a change of sign. It moved 78 plain overlayers' shifts by a mean 4%, and seven of those by 0.05 to 0.5 eV."}], "members": [{"member": "bare rutile GeO₂(110), at 0.9 per nm²", "r²SCAN+rVV10": 0.01, "RPBE": 0.04, "rev-vdW-DF2": 0.0, "HSE06": 0.01}, {"member": "bare rutile SnO₂(110), at 0.8 per nm²", "r²SCAN+rVV10": 0.18, "RPBE": 0.2, "rev-vdW-DF2": 0.16, "HSE06": 0.17}, {"member": "bare rutile TiO₂(110), at 0.9 per nm²", "r²SCAN+rVV10": 0.41, "RPBE": 0.43, "rev-vdW-DF2": 0.37, "HSE06": 0.41}], "agreement": {"margin": 0.03, "all methods": {"on_each_member's_sign": {"agree": 2, "disagree": 0, "too_close_to_tell": 1}, "on_each_pair's_order": {"agree": 3, "disagree": 0}}, "RPBE against r²SCAN+rVV10": {"on_each_member's_sign": {"agree": 2, "disagree": 0, "too_close_to_tell": 1}, "on_each_pair's_order": {"agree": 3, "disagree": 0}, "mean_difference": 0.0233, "mean_absolute_difference_as_percent_of_the_mean_size": 11.7, "mean_absolute_difference_in_changes_between_members_as_percent_of_their_mean_size": 2.5}, "rev-vdW-DF2 against r²SCAN+rVV10": {"on_each_member's_sign": {"agree": 2, "disagree": 0, "too_close_to_tell": 1}, "on_each_pair's_order": {"agree": 3, "disagree": 0}, "mean_difference": -0.0233, "mean_absolute_difference_as_percent_of_the_mean_size": 11.7, "mean_absolute_difference_in_changes_between_members_as_percent_of_their_mean_size": 7.5}, "HSE06 against r²SCAN+rVV10": {"on_each_member's_sign": {"agree": 2, "disagree": 0, "too_close_to_tell": 1}, "on_each_pair's_order": {"agree": 3, "disagree": 0}, "mean_difference": -0.00333, "mean_absolute_difference_as_percent_of_the_mean_size": 1.7, "mean_absolute_difference_in_changes_between_members_as_percent_of_their_mean_size": 2.5}}}]}